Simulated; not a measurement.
{"material": "Pnma SrNbO₃(100) on Pnma GdScO₃(001)", "family": "metals on semiconductors and insulators", "design": {"substrate": "GdScO3", "film": "SrNbO3", "fit": 1}, "method": "One abrupt interface between two stoichiometric slabs in vacuum, at 0 K, with the film strained to the substrate. Indices are on the axes of each space group's standard setting. Each crystal was relaxed beforehand in r²SCAN+rVV10 in VASP. The learned potential PET-MAD ranked its faces and endings, and with D3 chose the arrangement, and but for magnetic metals and some other magnets set the film's thinning and inner displacements and each slab's far face, which DFT holds as they are. r²SCAN+rVV10 in our DFT code (PAW, 480 eV, dipole correction) relaxed up to 6 Å on each side of the interface, and the same atoms of each slab alone, for up to three pairs of endings. The values are those of the pair with the highest work of separation less the cost of its two cuts, which is the potential's less what the bare slabs gain in DFT. Band edges are those of the unstrained bulk crystals in HSE06, plus any spin–orbit shift from r²SCAN in VASP, lined up by the atoms' potentials in each slab's middle, and followed to the interface along any field there.", "check_against_measurements": {"summary": "The barriers were compared with published measurements on 249 pairs, whatever face was measured and with a pair's two barriers related by its measured gap, and were 0.45 eV off for electrons and 0.53 for holes (root mean square), with the largest misses on wide gaps. Their differences between two substrates under one metal beat predicting none, though for electrons only narrowly without the gaps of over 5 eV, but those between two metals on one substrate didn't: they were 0.44 eV off against 0.38, though 70% of those measured at 0.2 eV or more had the right sign. The works were compared with those of 62 pairs, mostly from liquid drops on ceramics or glass and then raised by 28% (the median by which the solid metals' calculated surface energies exceed their liquids' measured surface tensions), and were 0.76 J/m² too high on average, most of all on nitrides, SiC and diamond, and their differences were worse than predicting none (1.04 against 0.54 J/m²). The dipole is unchecked. Where two metals' barriers were calculated to differ by 0.65 eV or more, the measured difference was typically a third of that, so a ranking of metals is the calculation's, and may not hold in real contacts. The 25 electron barriers that were calculated at 0.6 eV or less, with 1.5 eV or more for holes, were 0.5 eV too low on average. About a fifth of the library was added after this comparison: most of its magnets, ordered alloys and semimetals, every crystal of over 24 atoms, and those with Pr, Nd or a noble gas. Eleven electron barriers with those metals, seven of them Cr's, were then 0.77 eV off, or 0.43 without Cr on BN, which was 2.2 eV too low. Three more were stopped unfinished.", "properties": {"electron barrier": {"bar": "missed, with an error in a change of substrate of 0.63 eV, against a bar of 0.40 and 1.31 for predicting no change", "least_change_taken_as_resolved": "0.65 eV"}, "hole barrier": {"bar": "missed, with an error in a change of substrate of 0.80 eV, against a bar of 0.40 and 1.71 for predicting no change", "least_change_taken_as_resolved": "0.8 eV"}}, "failed": {"a barrier's change between two metals on one substrate": "an error of 0.44 eV, against a bar of 0.40 and 0.38 for predicting no change", "work of separation": "an error in a change of 1.04 J/m², against a bar of 0.45 and 0.54 for predicting no change"}}, "known_limit": "Against measurements of liquid metals on crystals with a gap, this method's works of separation did worse than predicting no change. They are those of ideal, clean faces, and can be many times the measured ones, above all on diamond, SiC and nitrides. Where our DFT code holds a lanthanide's 4f shell in the core, it uses pslibrary's PAW files with an added f projector. That projector was set by agreement with VASP, so a repeat in VASP isn't wholly independent.", "warnings": ["SrNbO₃ is taken to have no magnetic order, and so has no spin here, whether or not r²SCAN would give it a moment.", "The 4f electrons of Gd are held in the core, as for a trivalent atom, by pslibrary's PAW files with an added f projector that was set by agreement with VASP.", "Nothing tests how far the two crystals would react in time, or whether this interface could be grown. Other faces, endings or oxygen contents can give very different values."], "substrate": {"formula": "GdScO3", "space_group": "Pnma", "lattice_lengths_A": [5.74, 7.91, 5.451], "face": "(001)", "cells_in_the_ending": 1, "outer_planes_before_relaxing": "O₂, O at 0.4 Å, Gd₂Sc₂ at 1.0 Å, O at 1.7 Å", "on_the_relaxed_bare_face": "each element's outermost atom lies at a depth of 0.0 Å for O, 0.7 Å for Gd and 0.8 Å for Sc", "hse06_gap_eV": 6.28, "r2scan_rvv10_gap_without_spin_orbit_coupling_eV": 5.03, "spin_orbit_coupling_included": true, "bare_ionisation_energy_eV": 6.68, "bare_electron_affinity_eV": 0.4}, "film": {"formula": "SrNbO3", "space_group": "Pnma", "lattice_lengths_A": [5.676, 8.051, 5.684], "face": "(100)", "cells_in_the_ending": 1, "outer_planes_before_relaxing": "O₂, Sr₂Nb₂O₂ at 1.3 Å, O₄ at 2.7 Å (the cut goes through a plane of O₄, and leaves it partly filled, with O₂)", "on_the_relaxed_bare_face": "each element's outermost atom lies at a depth of 0.0 Å for O, 0.9 Å for Sr and 1.0 Å for Nb", "note": "The lattice lengths are the unstrained crystal's, and the bare levels the strained film's.", "bare_work_function_eV": 2.91}, "fit": "1 cell of SrNbO₃(100) on 1 of GdScO₃(001), with [001] along [100], in 45.4 Å² and 120 atoms; the film is strained by +1.0% and −1.8% in the plane and +0.1% along its normal", "values": {"electron_barrier_eV": 2.3, "hole_barrier_eV": 3.99, "work_of_separation_J_per_m2": 3.14, "shortest_distance_across_A": 2.07, "interface_dipole_eV": 0.22}, "standard_errors": {}, "definitions": {"electron_barrier_eV": "The substrate's conduction edge less the Fermi level.", "hole_barrier_eV": "The Fermi level less the substrate's valence edge.", "work_of_separation_J_per_m2": "The energy to part the interface into two relaxed slabs, with the film still strained.", "shortest_distance_across_A": "The shortest distance between an atom of the substrate and one of the film.", "interface_dipole_eV": "How far joining raises the film's levels against the substrate's, from where a common vacuum level puts them."}, "search": ["the learned potential PET-MAD, with D3's dispersion, relaxed 48 placings of 3 pairs of endings, and has a work of separation of 3.31 J/m² for this one", "GdScO₃ ends, before relaxing and in one cell of its face, in O₂, O at 0.4 Å, Gd₂Sc₂ at 1.0 Å, O at 1.7 Å", "SrNbO₃ ends, before relaxing and in one cell of its face, in O₂, Sr₂Nb₂O₂ at 1.3 Å, O₄ at 2.7 Å (the cut goes through a plane of O₄, and leaves it partly filled, with O₂)", "the potential has no spin, and was given Y in place of Gd"], "other_endings": ["in the same DFT with SrNbO₃ ending in SrNb₂O₂, O₄ at 1.4 Å, Sr₂Nb₂O₂ at 2.9 Å (the cut goes through a plane of Sr₂Nb₂O₂, and leaves it partly filled, with SrNb₂O₂), which ranks 0.53 J/m² behind: electron barrier 2.40 eV, hole barrier 3.88 eV, dipole +0.56 eV and work of separation 2.51 J/m², with a bare work function of 3.36 eV for SrNbO₃ and Nb–O nearest across (its joined cell's furthest atom, of O, moved 0.40 Å)"], "bonding": "shortest distance across 2.07 Å (Nb–O, the film's atom first); contacts within 1.17 times their covalent radii and 0.7 Å of both atoms' shortest: Nb–O 4.4 per nm² at 2.07 Å, O–Sc 4.4 per nm² at 2.07 Å, Sr–O 2.2 per nm² at 2.39 Å, O–Gd 8.8 per nm² at 2.44–3.06 Å", "structure": {"cell_A": [[5.74, 0.0, 0.0], [0.0, 7.91, 0.0], [0.0, 0.0, 46.08]], "symbols": "O O O Gd Sc Sc Gd O O O O O O Gd Sc Sc Gd O O O O O O Gd Sc Sc Gd O O O O O O Gd Sc Sc Gd O O O O O O Gd Sc Sc Gd O O O O O O Gd Sc Sc Gd O O O O O O Gd Sc Sc Gd O O O O O Sr O Nb Nb O Sr O O O O Sr O Nb Nb O Sr O O O O Sr O Nb Nb O Sr O O O O Sr O Nb Nb O Sr O O O O Sr O Nb Nb O Sr O O", "substrate_atoms": 70, "positions_from_the_learned_potential_A": [[2.09, 3.77, 6.94], [2.09, 0.19, 6.94], [0.33, 5.93, 7.2], [3.09, 1.98, 7.67], [0.23, 7.87, 7.72], [0.22, 4.0, 7.72], [2.61, 5.93, 7.72], [5.37, 1.98, 7.99], [4.08, 4.5, 8.78], [4.08, 7.36, 8.79], [1.09, 4.39, 9.47], [1.09, 7.46, 9.47], [2.53, 1.98, 9.74], [5.37, 5.93, 10.25], [2.91, 7.89, 10.41], [2.91, 3.97, 10.41], [0.37, 1.98, 10.53], [3.21, 5.93, 11.12], [4.62, 3.38, 11.46], [4.62, 0.58, 11.46], [1.76, 3.44, 12.07], [1.76, 0.51, 12.07], [0.3, 5.93, 12.43], [3.23, 1.98, 13.01], [0.0, 0.0, 13.11], [0.0, 3.95, 13.11], [2.51, 5.93, 13.21], [5.44, 1.98, 13.79], [3.98, 4.47, 14.15], [3.98, 7.4, 14.15], [1.11, 4.47, 14.8], [1.11, 7.4, 14.8], [2.57, 1.98, 15.16], [5.38, 5.93, 15.74], [2.87, 0.0, 15.84], [2.87, 3.95, 15.84], [0.36, 1.98, 15.94], [3.17, 5.93, 16.52], [4.63, 3.44, 16.88], [4.63, 0.51, 16.88], [1.76, 3.44, 17.52], [1.76, 0.51, 17.52], [0.3, 5.93, 17.88], [3.23, 1.98, 18.46], [0.0, 0.0, 18.56], [0.0, 3.95, 18.56], [2.51, 5.93, 18.66], [5.44, 1.98, 19.24], [3.98, 4.47, 19.6], [3.98, 7.4, 19.6], [1.11, 4.48, 20.27], [1.11, 7.38, 20.27], [2.55, 1.98, 20.59], [5.38, 5.93, 21.14], [2.87, 7.91, 21.25], [2.87, 3.95, 21.25], [0.36, 1.98, 21.34], [3.21, 5.93, 21.98], [4.63, 3.42, 22.3], [4.63, 0.53, 22.3], [1.79, 3.43, 22.96], [1.79, 0.53, 22.96], [0.34, 5.93, 23.3], [3.28, 1.98, 23.83], [0.04, 0.02, 23.93], [0.04, 3.93, 23.94], [2.53, 5.93, 24.06], [5.43, 1.98, 24.54], [3.97, 4.36, 25.05], [3.97, 7.5, 25.06], [4.57, 3.87, 39.14], [4.57, 0.08, 39.14], [0.08, 5.93, 38.32], [2.51, 1.97, 38.25], [3.03, 0.02, 38.13], [3.03, 3.92, 38.13], [3.02, 5.93, 38.01], [0.05, 1.97, 38.02], [1.23, 4.1, 36.85], [1.23, 7.76, 36.85], [4.03, 3.75, 36.44], [4.03, 0.2, 36.44], [2.8, 5.92, 35.38], [0.2, 1.97, 35.28], [5.69, 7.9, 35.28], [5.69, 3.95, 35.27], [5.44, 5.93, 35.25], [2.79, 1.97, 35.13], [1.49, 4.12, 33.94], [1.49, 7.73, 33.94], [4.36, 3.77, 33.74], [4.36, 0.17, 33.74], [5.7, 5.93, 32.48], [2.57, 1.97, 32.44], [2.83, 7.9, 32.42], [2.83, 3.95, 32.42], [3.08, 5.93, 32.4], [5.7, 1.97, 32.36], [1.29, 4.13, 31.1], [1.29, 7.73, 31.1], [4.16, 3.86, 30.89], [4.15, 0.08, 30.89], [2.77, 5.93, 29.68], [0.1, 1.97, 29.74], [5.7, 0.01, 29.57], [5.7, 3.94, 29.57], [5.58, 5.93, 29.42], [2.86, 1.97, 29.61], [1.55, 3.82, 28.25], [1.54, 0.13, 28.25], [4.37, 3.69, 27.99], [4.37, 0.25, 27.99], [5.56, 5.93, 26.83], [2.76, 1.97, 26.24], [2.85, 7.88, 26.71], [2.85, 3.97, 26.71], [2.99, 5.93, 27.14], [0.14, 1.97, 26.86], [1.26, 4.41, 25.56], [1.27, 7.45, 25.55]], "relaxed_positions_A": [[2.09, 3.77, 6.94], [2.09, 0.19, 6.94], [0.33, 5.93, 7.2], [3.09, 1.98, 7.67], [0.23, 7.87, 7.72], [0.22, 4.0, 7.72], [2.61, 5.93, 7.72], [5.37, 1.98, 7.99], [4.08, 4.5, 8.78], [4.08, 7.36, 8.79], [1.09, 4.39, 9.47], [1.09, 7.46, 9.47], [2.53, 1.98, 9.74], [5.37, 5.93, 10.25], [2.91, 7.89, 10.41], [2.91, 3.97, 10.41], [0.37, 1.98, 10.53], [3.21, 5.93, 11.12], [4.62, 3.38, 11.46], [4.62, 0.58, 11.46], [1.76, 3.44, 12.07], [1.76, 0.51, 12.07], [0.3, 5.93, 12.43], [3.23, 1.98, 13.01], [0.0, 0.0, 13.11], [0.0, 3.95, 13.11], [2.51, 5.93, 13.21], [5.44, 1.98, 13.79], [3.98, 4.47, 14.15], [3.98, 7.4, 14.15], [1.11, 4.47, 14.8], [1.11, 7.4, 14.8], [2.57, 1.98, 15.16], [5.38, 5.93, 15.74], [2.87, 0.0, 15.84], [2.87, 3.95, 15.84], [0.36, 1.98, 15.94], [3.17, 5.93, 16.52], [4.63, 3.44, 16.88], [4.63, 0.51, 16.88], [1.76, 3.44, 17.52], [1.76, 0.51, 17.52], [0.3, 5.93, 17.88], [3.23, 1.98, 18.46], [0.0, 0.0, 18.56], [0.0, 3.95, 18.56], [2.51, 5.93, 18.66], [5.44, 1.98, 19.24], [3.98, 4.47, 19.6], [3.98, 7.4, 19.6], [1.11, 4.47, 20.24], [1.11, 7.39, 20.24], [2.57, 1.98, 20.61], [5.37, 5.93, 21.18], [2.86, 7.91, 21.28], [2.86, 3.95, 21.28], [0.36, 1.98, 21.4], [3.16, 5.93, 21.97], [4.62, 3.46, 22.31], [4.62, 0.49, 22.31], [1.76, 3.43, 22.94], [1.76, 0.52, 22.95], [0.3, 5.93, 23.35], [3.24, 1.98, 23.93], [0.01, 0.01, 23.99], [0.01, 3.94, 23.99], [2.53, 5.93, 24.12], [5.46, 1.98, 24.54], [3.94, 4.31, 25.07], [3.95, 7.56, 25.07], [4.55, 3.87, 39.18], [4.55, 0.08, 39.18], [0.06, 5.93, 38.36], [2.5, 1.98, 38.28], [3.02, 0.03, 38.17], [3.02, 3.92, 38.17], [3.01, 5.93, 38.05], [0.04, 1.97, 38.06], [1.21, 4.1, 36.89], [1.21, 7.76, 36.89], [4.01, 3.75, 36.48], [4.02, 0.2, 36.48], [2.78, 5.93, 35.41], [0.19, 1.98, 35.32], [5.68, 7.91, 35.31], [5.68, 3.96, 35.31], [5.43, 5.93, 35.29], [2.78, 1.97, 35.17], [1.48, 4.13, 33.98], [1.48, 7.74, 33.98], [4.35, 3.78, 33.78], [4.35, 0.18, 33.78], [5.68, 5.93, 32.52], [2.56, 1.98, 32.47], [2.81, 7.91, 32.46], [2.81, 3.95, 32.46], [3.06, 5.93, 32.44], [5.68, 1.98, 32.4], [1.28, 4.13, 31.14], [1.27, 7.73, 31.14], [4.13, 3.86, 30.93], [4.13, 0.09, 30.93], [2.77, 5.93, 29.71], [0.09, 1.98, 29.78], [5.69, 0.01, 29.62], [5.69, 3.94, 29.62], [5.54, 5.93, 29.47], [2.84, 1.98, 29.65], [1.54, 3.85, 28.32], [1.54, 0.1, 28.32], [4.38, 3.7, 28.03], [4.37, 0.25, 28.03], [5.55, 5.93, 26.88], [2.73, 1.98, 26.32], [2.83, 7.89, 26.78], [2.83, 3.98, 26.78], [2.99, 5.93, 27.15], [0.15, 1.98, 26.9], [1.25, 4.39, 25.59], [1.25, 7.47, 25.59]], "largest_force_eV_per_A": 0.076}, "run_times": ["structure search with the learned potential PET-MAD and D3 (120 atoms): 539 s on 16 vCPUs (AMD EPYC).", "r²SCAN+rVV10 potentials and edges of a bulk crystal in our DFT code (20 atoms): 10 s on 16 vCPUs (AMD EPYC).", "HSE06 band edges of a bulk crystal in our DFT code (20 atoms): 62 s on 60 vCPUs (AMD EPYC).", "r²SCAN+rVV10 relaxation of a slab in our DFT code, 8 runs (50 to 120 atoms): 134 to 5,433 s each on 16 vCPUs (AMD EPYC, Intel Xeon).", "r²SCAN+rVV10 single point of a slab in our DFT code, 4 runs (50 to 120 atoms): 209 to 3,551 s each on 16 vCPUs (AMD EPYC, Intel Xeon).", "r²SCAN+rVV10 relaxation of a slab in our DFT code (50 atoms): 160 s on 16 vCPUs (Intel Xeon).", "r²SCAN+rVV10 single point of a slab in our DFT code (50 atoms): 139 s on 16 vCPUs (Intel Xeon)."]}